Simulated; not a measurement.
{"material": "Ibam Ba₂ZnSb₂(010) on P4₂/nmc HfO₂(001)", "family": "junctions of semiconductors and insulators", "design": {"substrate": "HfO2 P4_2/nmc", "film": "Ba2ZnSb2", "fit": 1}, "method": "One abrupt interface between two stoichiometric slabs in vacuum, at 0 K, with the film strained to the substrate. Indices are on the axes of each space group's standard setting. Each crystal was relaxed beforehand in r²SCAN+rVV10 in VASP. The learned potential PET-MAD ranked its faces and endings, and with D3 chose the arrangement, and but for magnetic metals and some other magnets set the film's thinning and inner displacements and each slab's far face, which DFT holds as they are. r²SCAN+rVV10 in our DFT code (PAW, 480 eV, dipole correction) relaxed up to 6 Å on each side of the interface, and the same atoms of each slab alone, for up to three pairs of endings. The values are those of the pair with the highest work of separation less the cost of its two cuts, which is the potential's less what the bare slabs gain in DFT. Band edges are those of the unstrained bulk crystals in HSE06, plus any spin–orbit shift from r²SCAN in VASP, lined up by the atoms' potentials in each slab's middle, and followed to the interface along any field there.", "check_against_measurements": {"summary": "The valence offsets were compared with published measurements on 103 pairs, whatever face was measured, and the conduction offsets on 40, many of them derived from measured gaps. They were 0.91 and 0.93 eV off (root mean square). Half of the valence offsets were within 0.38 eV, but 19 missed by over 1 eV, and the worst by 3.9 eV. Sorted afterwards, those with a face that is said to be made neutral by a partly filled plane, or with a warning of a field, did no better than predicting no change, and those with a gap of over 6 eV were about 1.2 eV off. The work and the dipole are unchecked. About a fifth of the library was added after this comparison: most of its magnets, ordered alloys and semimetals, every crystal of over 24 atoms, and those with Pr, Nd or a noble gas.", "properties": {"valence offset": {"bar": "missed, with a mean error in a change of 0.92 eV, against a bar of 0.35 and 1.76 for predicting no change", "least_change_taken_as_resolved": "0.95 eV"}, "conduction offset": {"bar": "missed, with a mean error in a change of 0.70 eV, against a bar of 0.35 and 1.42 for predicting no change", "least_change_taken_as_resolved": "0.95 eV"}}}, "known_limit": "Our DFT code often warns that a k-mesh, which is shifted off Γ, lacks the crystal's symmetry. For 107 bulk crystals with that warning, the HSE06 gaps were within 0.1 eV of VASP's. Its effect on the slabs is untested.", "warnings": ["Nothing tests how far the two crystals would react in time, or whether this interface could be grown. Other faces, endings or oxygen contents can give very different values."], "substrate": {"formula": "HfO2", "space_group": "P4_2/nmc", "lattice_lengths_A": [3.564, 3.564, 5.152], "face": "(001)", "cells_in_the_ending": 1, "outer_planes_before_relaxing": "O, Hf at 1.0 Å, O at 2.1 Å, O at 2.6 Å", "on_the_relaxed_bare_face": "each element's outermost atom lies at a depth of 0.0 Å for O and 0.9 Å for Hf", "hse06_gap_eV": 6.3, "r2scan_rvv10_gap_without_spin_orbit_coupling_eV": 5.16, "spin_orbit_coupling_included": true, "bare_ionisation_energy_eV": 9.05, "bare_electron_affinity_eV": 2.75}, "film": {"formula": "Ba2ZnSb2", "space_group": "Ibam", "lattice_lengths_A": [7.205, 14.174, 6.968], "face": "(010)", "cells_in_the_ending": 1, "outer_planes_before_relaxing": "Ba₂, Sb₂ at 0.4 Å, Zn₂ at 1.9 Å", "on_the_relaxed_bare_face": "each element's outermost atom lies at a depth of 0.0 Å for Ba, 0.3 Å for Sb and 1.9 Å for Zn", "note": "The lattice lengths are the unstrained crystal's, and the bare levels the strained film's.", "hse06_gap_eV": 0.62, "r2scan_rvv10_gap_without_spin_orbit_coupling_eV": 0.56, "spin_orbit_coupling_included": true, "bare_ionisation_energy_eV": 3.04, "bare_electron_affinity_eV": 2.43}, "fit": "1 cell of Ba₂ZnSb₂(010) on 4 of HfO₂(001), with [001] along [100], in 50.8 Å² and 124 atoms; the film is strained by +2.3% and −1.1% in the plane and +0.0% along its normal", "values": {"valence_offset_eV": 4.39, "conduction_offset_eV": -1.3, "work_of_separation_J_per_m2": 0.93, "shortest_distance_across_A": 2.75, "interface_dipole_eV": -1.62, "alignment": "straddling (type I), with the lower conduction edge in Ba₂ZnSb₂ and the higher valence edge in Ba₂ZnSb₂"}, "standard_errors": {}, "definitions": {"valence_offset_eV": "The film's valence edge less the substrate's.", "conduction_offset_eV": "The film's conduction edge less the substrate's.", "work_of_separation_J_per_m2": "The energy to part the interface into two relaxed slabs, with the film still strained.", "shortest_distance_across_A": "The shortest distance between an atom of the substrate and one of the film.", "interface_dipole_eV": "How far joining raises the film's levels against the substrate's, from where a common vacuum level puts them."}, "search": ["the learned potential PET-MAD, with D3's dispersion, relaxed 32 placings, and has a work of separation of 0.97 J/m² for this one", "HfO₂ ends, before relaxing and in one cell of its face, in O, Hf at 1.0 Å, O at 2.1 Å, O at 2.6 Å", "Ba₂ZnSb₂ ends, before relaxing and in one cell of its face, in Ba₂, Sb₂ at 0.4 Å, Zn₂ at 1.9 Å"], "other_endings": [], "bonding": "shortest distance across 2.75 Å (Ba–O, the film's atom first); contacts within 1.17 times their covalent radii and 0.7 Å of both atoms' shortest: Ba–O 7.9 per nm² at 2.75–2.79 Å, Sb–Hf 3.9 per nm² at 3.13 Å", "structure": {"cell_A": [[7.128, 0.0, 0.0], [0.0, 7.128, 0.0], [0.0, 0.0, 60.48]], "symbols": "O Hf O O Hf O O Hf O O Hf O O Hf O O Hf O O Hf O O Hf O O Hf O O Hf O O Hf O O Hf O O Hf O O Hf O O Hf O O Hf O O Hf O O Hf O O Hf O O Hf O O Hf O O Hf O O Hf O O Hf O O Hf O O Hf O O Hf O O Hf O Ba Ba Sb Sb Zn Zn Sb Sb Ba Ba Ba Ba Sb Sb Zn Zn Sb Sb Ba Ba Ba Ba Sb Sb Zn Zn Sb Sb Ba Ba Ba Ba Sb Sb Zn Zn Sb Sb Ba Ba", "substrate_atoms": 84, "positions_from_the_learned_potential_A": [[1.76, 0.01, 7.81], [1.76, 1.79, 8.75], [7.11, 1.79, 9.68], [1.76, 0.01, 10.42], [7.1, 0.0, 11.39], [7.12, 1.78, 12.39], [1.78, 0.0, 12.98], [1.78, 1.78, 14.0], [0.0, 1.78, 15.04], [1.78, 0.0, 15.54], [0.0, 0.0, 16.57], [0.0, 1.78, 17.61], [1.78, 0.0, 18.11], [1.78, 1.78, 19.15], [7.11, 1.77, 20.22], [1.86, 0.17, 20.81], [0.01, 7.12, 21.68], [6.54, 1.67, 22.71], [1.46, 0.18, 23.63], [1.41, 1.72, 24.91], [6.55, 1.57, 25.48], [1.76, 3.57, 7.81], [1.76, 5.35, 8.75], [7.11, 5.36, 9.68], [1.76, 3.57, 10.42], [7.1, 3.56, 11.39], [7.12, 5.35, 12.39], [1.78, 3.56, 12.98], [1.78, 5.35, 14.0], [0.0, 5.35, 15.04], [1.78, 3.56, 15.54], [0.0, 3.56, 16.57], [0.0, 5.35, 17.61], [1.78, 3.56, 18.11], [1.78, 5.35, 19.15], [0.02, 5.63, 20.1], [1.69, 3.57, 20.82], [7.11, 3.42, 21.87], [0.0, 5.32, 22.64], [1.28, 3.3, 23.74], [1.44, 5.32, 24.19], [6.97, 5.42, 25.43], [5.32, 0.01, 7.81], [5.32, 1.79, 8.75], [3.54, 1.79, 9.68], [5.33, 0.01, 10.42], [3.54, 0.0, 11.39], [3.56, 1.78, 12.39], [5.35, 0.0, 12.98], [5.35, 1.78, 14.0], [3.56, 1.78, 15.04], [5.35, 0.0, 15.54], [3.56, 0.0, 16.57], [3.56, 1.78, 17.61], [5.35, 0.0, 18.11], [5.35, 1.78, 19.15], [3.58, 2.08, 20.09], [5.25, 0.02, 20.81], [3.55, 6.97, 21.87], [3.57, 1.75, 22.64], [4.87, 6.82, 23.69], [5.01, 1.7, 24.19], [3.41, 1.67, 25.43], [5.32, 3.57, 7.81], [5.32, 5.35, 8.75], [3.54, 5.36, 9.68], [5.33, 3.57, 10.42], [3.54, 3.56, 11.39], [3.56, 5.35, 12.39], [5.35, 3.56, 12.98], [5.35, 5.35, 14.0], [3.56, 5.35, 15.04], [5.35, 3.56, 15.54], [3.56, 3.56, 16.57], [3.56, 5.35, 17.61], [5.35, 3.56, 18.11], [5.35, 5.35, 19.15], [3.54, 5.33, 20.23], [5.42, 3.74, 20.82], [3.57, 3.54, 21.67], [2.98, 5.21, 22.72], [5.02, 3.71, 23.68], [4.98, 5.25, 24.92], [2.99, 5.37, 25.49], [1.39, 1.93, 52.67], [4.96, 4.95, 52.67], [4.96, 1.34, 52.32], [1.4, 5.54, 52.32], [6.74, 7.0, 50.76], [3.18, 7.01, 50.76], [4.96, 5.54, 49.25], [1.4, 1.33, 49.25], [1.4, 4.87, 48.84], [4.96, 2.0, 48.84], [4.96, 5.56, 45.66], [1.4, 1.31, 45.67], [1.41, 4.88, 45.3], [4.94, 2.0, 45.3], [3.17, 3.44, 43.72], [6.74, 3.44, 43.74], [1.38, 1.99, 42.17], [4.98, 4.87, 42.16], [4.96, 1.31, 41.8], [1.39, 5.56, 41.8], [1.39, 2.0, 38.58], [4.96, 4.87, 38.58], [4.98, 1.31, 38.21], [1.38, 5.56, 38.21], [6.74, 7.0, 36.64], [3.18, 7.0, 36.66], [4.94, 5.56, 35.08], [1.41, 1.31, 35.08], [1.4, 4.87, 34.71], [4.96, 2.0, 34.71], [4.98, 5.58, 31.51], [1.42, 1.31, 31.51], [1.41, 4.86, 31.18], [4.97, 2.02, 31.18], [3.19, 3.46, 29.59], [6.75, 3.44, 29.6], [1.41, 2.0, 28.1], [4.98, 4.89, 28.09], [4.95, 1.36, 27.68], [1.39, 5.54, 27.69]], "relaxed_positions_A": [[1.76, 0.01, 7.81], [1.76, 1.79, 8.75], [7.11, 1.79, 9.68], [1.76, 0.01, 10.42], [7.1, 0.0, 11.39], [7.12, 1.78, 12.39], [1.78, 0.0, 12.98], [1.78, 1.78, 14.0], [0.0, 1.78, 15.04], [1.78, 0.0, 15.54], [0.0, 0.0, 16.57], [0.0, 1.78, 17.61], [1.78, 0.0, 18.11], [1.78, 1.78, 19.15], [7.11, 1.74, 20.19], [1.85, 0.14, 20.78], [0.01, 7.11, 21.68], [6.51, 1.67, 22.67], [1.43, 0.18, 23.59], [1.39, 1.71, 24.92], [6.53, 1.54, 25.44], [1.76, 3.57, 7.81], [1.76, 5.35, 8.75], [7.11, 5.36, 9.68], [1.76, 3.57, 10.42], [7.1, 3.56, 11.39], [7.12, 5.35, 12.39], [1.78, 3.56, 12.98], [1.78, 5.35, 14.0], [0.0, 5.35, 15.04], [1.78, 3.56, 15.54], [0.0, 3.56, 16.57], [0.0, 5.35, 17.61], [1.78, 3.56, 18.11], [1.78, 5.35, 19.15], [0.02, 5.6, 20.08], [1.68, 3.53, 20.8], [7.11, 3.42, 21.87], [-0.02, 5.31, 22.61], [1.25, 3.29, 23.73], [1.42, 5.32, 24.19], [6.95, 5.44, 25.4], [5.32, 0.01, 7.81], [5.32, 1.79, 8.75], [3.54, 1.79, 9.68], [5.33, 0.01, 10.42], [3.54, 0.0, 11.39], [3.56, 1.78, 12.39], [5.35, 0.0, 12.98], [5.35, 1.78, 14.0], [3.56, 1.78, 15.04], [5.35, 0.0, 15.54], [3.56, 0.0, 16.57], [3.56, 1.78, 17.61], [5.35, 0.0, 18.11], [5.35, 1.78, 19.15], [3.58, 2.05, 20.08], [5.24, -0.02, 20.8], [3.54, 6.97, 21.88], [3.55, 1.75, 22.61], [4.84, 6.82, 23.67], [4.99, 1.7, 24.19], [3.39, 1.64, 25.4], [5.32, 3.57, 7.81], [5.32, 5.35, 8.75], [3.54, 5.36, 9.68], [5.33, 3.57, 10.42], [3.54, 3.56, 11.39], [3.56, 5.35, 12.39], [5.35, 3.56, 12.98], [5.35, 5.35, 14.0], [3.56, 5.35, 15.04], [5.35, 3.56, 15.54], [3.56, 3.56, 16.57], [3.56, 5.35, 17.61], [5.35, 3.56, 18.11], [5.35, 5.35, 19.15], [3.54, 5.3, 20.19], [5.42, 3.71, 20.8], [3.58, 3.54, 21.67], [2.94, 5.2, 22.67], [5.0, 3.71, 23.66], [4.96, 5.24, 24.93], [2.96, 5.39, 25.45], [1.4, 1.93, 52.68], [4.97, 4.96, 52.69], [4.97, 1.35, 52.34], [1.41, 5.54, 52.34], [6.75, 7.01, 50.77], [3.19, 7.01, 50.77], [4.97, 5.55, 49.26], [1.4, 1.34, 49.26], [1.41, 4.88, 48.85], [4.96, 2.01, 48.85], [4.96, 5.57, 45.68], [1.4, 1.31, 45.68], [1.42, 4.88, 45.31], [4.95, 2.0, 45.32], [3.18, 3.44, 43.74], [6.75, 3.44, 43.76], [1.38, 1.99, 42.18], [4.98, 4.88, 42.18], [4.96, 1.31, 41.81], [1.4, 5.56, 41.81], [1.4, 2.0, 38.59], [4.97, 4.88, 38.59], [4.98, 1.32, 38.23], [1.38, 5.56, 38.23], [6.74, 7.0, 36.65], [3.18, 7.0, 36.67], [4.95, 5.56, 35.09], [1.42, 1.31, 35.09], [1.4, 4.88, 34.73], [4.96, 2.0, 34.73], [4.96, 5.53, 31.51], [1.4, 1.34, 31.51], [1.39, 4.88, 31.16], [4.96, 1.99, 31.16], [3.17, 3.44, 29.58], [6.74, 3.43, 29.58], [1.4, 2.01, 28.04], [4.96, 4.86, 28.03], [4.95, 1.34, 27.69], [1.38, 5.54, 27.7]], "largest_force_eV_per_A": 0.013}, "run_times": ["structure search with the learned potential PET-MAD and D3 (124 atoms): 335 s on 16 vCPUs (AMD EPYC).", "r²SCAN+rVV10 potentials and edges of a bulk crystal in our DFT code, 2 runs (6 to 10 atoms): 4 to 10 s each on 16 vCPUs (AMD EPYC).", "HSE06 band edges of a bulk crystal in our DFT code, 2 runs (6 to 10 atoms): 7 to 20 s each on 16 vCPUs (AMD EPYC).", "r²SCAN+rVV10 relaxation of a slab in our DFT code, 3 runs (40 to 124 atoms): 26 to 364 s each on 16 vCPUs (AMD EPYC).", "r²SCAN+rVV10 single point of a slab in our DFT code, 3 runs (40 to 124 atoms): 150 to 949 s each on 16 vCPUs (Intel Xeon)."]}